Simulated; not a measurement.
{"property": "how strain changes a point defect's energies", "host": "β-Ga2O3", "formula": "Ga2O3", "defect": "C on a site of O paired with Sn on a site of Ga", "symbol": "C_O–Sn_Ga", "method": "Plane-wave PAW DFT, in a supercell of 170 sites with one k-point away from Γ, Gaussian smearing of 0.01 eV and no symmetry, at 0 K and without vibrations, dispersion or spin–orbit coupling. Each charge starts from its own lowest site, structure and spin, which a search of many sites, rebonded shapes and random moves had found in r²SCAN and HSE06, without strain and with an older build. HSE06 relaxed the atoms to 0.005 eV/Å without strain, and to 0.01 at each strain of the series. DD-r²SCAN and r²SCAN each moved the atoms again, without strain. Each method has its own lattice and elastic constants, and its cutoff's middle is 510 eV in HSE06, 570 eV in DD-r²SCAN and 570 eV in r²SCAN. DD-r²SCAN is a dielectric-dependent global hybrid on r²SCAN, whose 26.5% of exact exchange is the inverse of r²SCAN's optical permittivity. G₀W₀ gives only the slope of the host's gap, on r²SCAN's orbitals and lattice and among 4×2×2 k-points, and warned that its gap or screening isn't converged. Each relaxed cell was searched for lower electronic states. A strained one starts from the unstrained structure and magnetic order, so another form may come lower under strain. Dipoles come from the stress less the perfect supercell's, averaged over the defect's own symmetry. Charged formation energies have Kumagai and Oba's correction, with r²SCAN's static permittivity and its slope in the strain. Their dipoles take the band edge's own slope, in place of the program's estimated offset.", "known_error": "Against measurements, and as a share of their mean size, HSE06 missed the volumes of 12 dopants in Si, Ge, GaAs and diamond by 20% on average, the pressure shifts of 16 levels in Si, Ge, GaAs and InP by 19%, and the traceless dipoles of 6 defects in Si and diamond by 26%, with every clear sign right. Most of those levels' shifts are largely the band's own. No other host was checked, and so no oxide or nitride.", "definitions": "Strain and stress are positive in tension. The conventional cell's a lies along x and its b in the plane of x and y, and tensors are listed as xx, yy, zz, yz, xz and xy. The elastic dipole is minus the formation energy's slope in the strain, with the atoms' chemical potentials fixed. The relaxation volume is that energy's slope in the pressure, where 1 Å³ is 6.24 meV/GPa. It's the crystal's change of volume at a fixed number of sites. An atom's listed neighbours are only its nearest, and may leave out bonds that are over about a tenth longer. A charged defect's values depend on where its electrons go, and have the Fermi level tied to the valence band's top unless they name the conduction band. Where a strain splits either edge, dipoles and slopes take its mean, while the series takes the highest valence state and the lowest conduction one. Under biaxial strain the crystal is a film on the named plane with a free face, and under uniaxial stress a bar along the named direction with free sides, both by linear elasticity. The values hold only for the printed form and its copies under the host's symmetry. Any form on an unlike site or along an unlike bond wasn't strained, though it can lie close in energy and have slopes of the other sign.", "notes": ["By the search it can also take the charge +5, at which it wasn't strained."], "host_crystal": {"space_group": "C2/m", "a_b_c_Å": {"HSE06": [12.279, 3.042, 5.808], "DD-r²SCAN": [12.163, 3.017, 5.77], "r²SCAN": [12.256, 3.04, 5.809]}, "β_in_HSE06_degrees": 103.8, "volume_per_atom_Å3": {"HSE06": 10.53, "DD-r²SCAN": 10.28, "r²SCAN": 10.51}, "bulk_modulus_GPa": {"HSE06": 181, "DD-r²SCAN": 197, "r²SCAN": 181}, "elastic_constants_in_HSE06_GPa": {"C11": 246, "C12": 127, "C13": 135, "C15": -19, "C22": 357, "C23": 81, "C25": 14, "C33": 358, "C35": 8, "C44": 52, "C46": 18, "C55": 76, "C66": 99}, "band_gap_eV": {"HSE06": 4.19, "DD-r²SCAN": 5.74, "r²SCAN": 3.02}, "gap_under_pressure_meV_per_GPa": {"HSE06": 46.3, "DD-r²SCAN": 44.7, "r²SCAN": 45.0, "G₀W₀": 53.8}, "dipole_to_add_per_unit_charge_for_the_conduction_band_in_HSE06_eV": [8.4, 7.8, 9.0, 0.0, -0.6, 0.0]}, "states": [{"charge": 1, "net_spin_μB": 0, "structure_in_HSE06": {"point_group_within_0.1_Å": "m", "in_words": "One C has 1 O at 1.54 Å, 2 Ga at 1.95 Å and 1 Sn at 2.09 Å, and lies 0.63 Å from a site of O, which in the perfect crystal has 3 neighbours at a mean 1.87 Å. One Sn has 3 O at 2.04 Å, 1 C at 2.09 Å and 2 O at 2.20 Å, and lies on a site of Ga, which in the perfect crystal has 6 neighbours at a mean 2.00 Å. The host's other largest moves are O by 0.63 Å.", "nearest_atoms_Å": ["C -1.03 0.00 0.14", "Sn 1.03 0.00 -0.15", "O -1.29 0.00 1.67", "Ga -1.90 1.54 -0.68", "Ga -1.89 -1.54 -0.69", "O 1.41 1.61 -1.34", "O 1.41 -1.61 -1.34", "O 2.96 -0.01 0.52", "O 0.96 -1.64 1.31", "O 0.95 1.63 1.32"]}, "Bader_charges_and_volumes_in_HSE06": "C -0.80 e and 11.1 Å³; Sn +2.37 e and 10.5 Å³; the perfect host's Ga +2.01 e and 7.7 Å³; the perfect host's O -1.34 e and 12.4 Å³", "elastic_dipole_eV": {"HSE06": [17.9, 16.6, -0.1, 0.0, 0.2, 0.0], "DD-r²SCAN": [19.2, 17.8, 0.2, 0.0, 0.4, 0.0], "r²SCAN": [17.7, 16.8, 0.2, 0.0, 0.2, 0.0]}, "relaxation_volume_Å3": {"HSE06": 11.1, "DD-r²SCAN": 11.2, "r²SCAN": 11.3}, "relaxation_volume_with_the_Fermi_level_at_the_conduction_band_Å3": {"HSE06": 18.6, "DD-r²SCAN": 18.3, "r²SCAN": 18.5}, "slopes_of_the_formation_energy": {"meV_per_%_of_biaxial_strain": {"(0 0 1)": {"HSE06": -346, "DD-r²SCAN": -369, "r²SCAN": -344}}, "meV_per_%_of_strain_under_uniaxial_stress": {"[1 0 0]": {"HSE06": -131, "DD-r²SCAN": -142, "r²SCAN": -128}}}}, {"charge": -1, "net_spin_μB": 0, "structure_in_HSE06": {"point_group_within_0.1_Å": "1", "in_words": "One C has 3 Ga at 1.89 to 1.97 Å and 1 Sn at 2.06 Å, and lies on a site of O, which in the perfect crystal has 4 neighbours at a mean 2.01 Å. One Sn has 5 O at 2.06 to 2.21 Å and 1 C at 2.06 Å, and lies on a site of Ga, which in the perfect crystal has 6 neighbours at a mean 2.00 Å.", "nearest_atoms_Å": ["C 0.06 0.77 -0.68", "Sn -0.05 -0.77 0.68", "Ga 1.45 0.71 -1.94", "Ga -1.69 0.74 -1.52", "Ga -0.06 2.21 0.66", "O -0.32 -2.39 1.91", "O -0.49 0.73 2.05", "O 1.98 -0.85 1.16", "O -2.05 -1.07 0.11", "O 0.13 -2.47 -0.71"]}, "Bader_charges_and_volumes_in_HSE06": "C -1.62 e and 13.4 Å³; Sn +2.36 e and 10.4 Å³", "elastic_dipole_eV": {"HSE06": [18.9, 19.5, 17.0, -0.7, 0.5, -0.3], "DD-r²SCAN": [20.2, 20.9, 18.2, -0.7, 0.5, -0.4], "r²SCAN": [19.2, 19.7, 16.8, -0.6, 0.6, -0.3]}, "relaxation_volume_Å3": {"HSE06": 16.4, "DD-r²SCAN": 16.1, "r²SCAN": 16.6}, "relaxation_volume_with_the_Fermi_level_at_the_conduction_band_Å3": {"HSE06": 9.0, "DD-r²SCAN": 9.0, "r²SCAN": 9.4}, "slopes_of_the_formation_energy": {"meV_per_%_of_biaxial_strain": {"(0 0 1)": {"HSE06": -281, "DD-r²SCAN": -297, "r²SCAN": -284}}, "meV_per_%_of_strain_under_uniaxial_stress": {"[1 0 0]": {"HSE06": -79, "DD-r²SCAN": -84, "r²SCAN": -82}}}}], "levels": [{"transition": "(+1/-1)", "notes": ["These charges' lowest forms are different centres, on unlike sites, along unlike axes or with their parts exchanged. So this level and its shifts hold only if the defect can move from one to the other."], "above_the_valence_band_eV": {"HSE06": 3.17, "DD-r²SCAN": 3.9, "r²SCAN": 2.27}, "growth_of_its_distance_from_the_valence_band_meV_per_GPa": {"HSE06": 16, "DD-r²SCAN": 16, "r²SCAN": 16}, "growth_of_its_distance_from_the_conduction_band_meV_per_GPa": {"HSE06": 30, "DD-r²SCAN": 29, "r²SCAN": 29}}], "agreement_of_the_methods": "Each of the defect's volumes and slopes has 3 methods. Of the 10 that aren't close to zero, they agree on every sign, and their range is a median 5% of the largest size. They agree on the order of the charges' volumes.", "series_in_HSE06": {"hydrostatic_pressure": {"volume_change_%": [-1.5, 0.0, 1.5], "pressure_GPa": [2.8, 0.0, -2.63], "band_gap_eV": [4.316, 4.19, 4.065], "charge_+1": {"change_in_formation_energy_meV": [191, 0, -186], "the_same_at_the_conduction_band_meV": [316, 0, -311], "mean_distance_from_C_to_its_1_nearest_O_Å": [1.543, 1.544, 1.544], "mean_distance_from_Sn_to_its_5_nearest_O_Å": [2.097, 2.104, 2.111]}, "charge_-1": {"change_in_formation_energy_meV": [282, 0, -277], "mean_distance_from_C_to_its_3_nearest_Ga_Å": [1.92, 1.93, 1.94], "mean_distance_from_Sn_to_its_5_nearest_O_Å": [2.098, 2.105, 2.113]}, "(+1/-1)_between_different_centres_above_the_valence_band_eV": [3.219, 3.173, 3.128]}, "biaxial_strain_on_(0 0 1)": {"strain_%": [-2.0, -1.0, 0.0, 1.0, 2.0], "stress_GPa": [-7.17, -3.62, 0.0, 3.62, 7.17], "volume_change_per_unit_strain": 1.39, "band_gap_eV": [4.386, 4.293, 4.19, 4.038, 3.861], "rise_of_the_valence_top_beyond_its_mean_slope_meV": [-2, -1, 0, 41, 98], "charge_+1": {"change_in_formation_energy_meV": [718, 352, 0, -300, -576], "the_same_at_the_conduction_band_meV": [914, 454, 0, -452, -905], "mean_distance_from_C_to_its_1_nearest_O_Å": [1.549, 1.546, 1.544, 1.541, 1.538], "mean_distance_from_Sn_to_its_5_nearest_O_Å": [2.088, 2.096, 2.104, 2.112, 2.121]}, "charge_-1": {"change_in_formation_energy_meV": [576, 285, 0, -321, -654], "mean_distance_from_C_to_its_3_nearest_Ga_Å": [1.914, 1.922, 1.93, 1.939, 1.948], "mean_distance_from_Sn_to_its_5_nearest_O_Å": [2.091, 2.098, 2.105, 2.114, 2.122]}, "(+1/-1)_between_different_centres_above_the_valence_band_eV": [3.102, 3.14, 3.173, 3.163, 3.134]}, "uniaxial_stress_along_[1 0 0]": {"strain_%": [-1.0, 0.0, 1.0], "stress_GPa": [-1.6, 0.0, 1.59], "volume_change_per_unit_strain": 0.39, "band_gap_eV": [4.221, 4.19, 4.157], "charge_+1": {"change_in_formation_energy_meV": [134, 0, -126], "the_same_at_the_conduction_band_meV": [165, 0, -159], "mean_distance_from_C_to_its_1_nearest_O_Å": [1.546, 1.544, 1.541], "mean_distance_from_Sn_to_its_5_nearest_O_Å": [2.104, 2.104, 2.104]}, "charge_-1": {"change_in_formation_energy_meV": [81, 0, -81], "mean_distance_from_C_to_its_3_nearest_Ga_Å": [1.927, 1.93, 1.933], "mean_distance_from_Sn_to_its_5_nearest_O_Å": [2.103, 2.105, 2.108]}, "(+1/-1)_between_different_centres_above_the_valence_band_eV": [3.147, 3.173, 3.196]}}, "run_times": ["HSE06 relaxation and search for lower states of the perfect supercell, in the DFT code (170 atoms): 29 s on one H200.", "HSE06 relaxation and search for lower states, in the DFT code, 2 runs (170 atoms): 33 s each on one H100.", "HSE06 relaxations and searches for lower states under strain of the perfect supercell, in the DFT code, 2 runs (170 atoms): 53 to 57 s each on one H200.", "HSE06 relaxations and searches for lower states under strain of the perfect supercell, in the DFT code (170 atoms): 91 s on one H100.", "HSE06 relaxations and searches for lower states under strain, in the DFT code, 2 runs (170 atoms): 194 to 225 s each on one H100.", "DD-r²SCAN relaxation and search for lower states of the perfect supercell, in the DFT code (170 atoms): 42 s on one H200.", "DD-r²SCAN relaxation and search for lower states, in the DFT code, 2 runs (170 atoms): 42 s each on one H100.", "r²SCAN relaxation and search for lower states of the perfect supercell, in the DFT code (170 atoms): 139 s on 8 vCPUs (AMD EPYC).", "r²SCAN relaxation and search for lower states, in the DFT code, 2 runs (170 atoms): 209 to 255 s each on 8 vCPUs (AMD EPYC 9755)."]}